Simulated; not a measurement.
{"property": "nucleation of a metal on a surface: a small cluster, flat against heaped", "metal": "Pd", "atoms": 3, "substrate": "bare β-Si₃N₄(0001)", "series": ["Pd clusters on bare β-Si₃N₄(0001), by the number of atoms", "Clusters of 3 atoms on bare β-Si₃N₄(0001), by the metal", "Clusters of 3 Pd atoms, by the substrate"], "slab": "The slab was cut from the bulk crystal, with five atomic planes. Its lowest layers are held at the bulk's places, and their cut bonds are capped with H. Its top was annealed with the learned potential PET-MAD-S 1.6, and r²SCAN+rVV10 then chose among several forms. Its cell has 123 atoms. This is the cleaved face, whose threefold Si and twofold N atoms have states in the gap. The crystal's own narrow channels run straight through the slab, to its held back. So a structure in which the slab's atoms have moved far can count some of that gain as binding.", "method": "Plane-wave PAW DFT, with a dipole correction, a 2×2 k-mesh and 0.03 eV of Gaussian smearing, from which the energies are extrapolated to none. r²SCAN+rVV10 (cutoff 510 eV) chose the structures. PBEsol (510 eV) and rev-vdW-DF2 (510 eV) relaxed those again wherever they give a value, with no wider search. All are on r²SCAN+rVV10's lattice. In the DFT code each final energy had a search for lower electronic states with collinear spins, which doesn't try every magnetic order. There is no spin–orbit, zero-point or thermal term, and no vibrations were calculated. The free atom is in each method's lowest state, which needn't be the real atom's.", "search": "The learned potentials PET-MAD-S v1.6.0 and PET-OMat-S v1.0.0 (with D3) and a third one relaxed 370 random, grown and altered starts, and any that split or came within 4.3 Å of its periodic image was dropped. r²SCAN+rVV10 at 450 eV on a 1×1 k-mesh shifted off Γ began to relax 10 of their low structures, and went on with 6, of which 2 had the full settings. A potential also chose some of the relaxations' steps, but every structure here ends on DFT's own forces (at most 0.06 eV/Å, or 0.08 in the other relaxed methods).", "definitions": "A cluster is heaped if an atom sits on top of others, or stands over 1.2 Å above one and clearly further from the slab, so an upright one counts. Any other is called flat, and can be tilted, puckered or even three-dimensional. Either may be a saddle. One under which a bond of the slab has parted counts apart, as reacted. Reactions, alloying and defects weren't searched for. But for their difference, the energies are of the lower of flat and heaped, and a positive binding is a gain.", "known_errors": "This method missed our own marks against measurements. In r²SCAN+rVV10, dimers' binding on metals had a median error of 47% (0.09 eV; always guessing the measured median gives 34%), too strong in 6 of 14, with the right sign in 10 of 11 changes over 0.1 eV. Lone atoms' binding, nearly all on metals, had a median error of 26% (0.53 eV; always guessing the measured median gives 15%), too strong in 21 of 26, with the right sign in 48 of 62 changes over 0.1 eV. Whether the flat cluster of six is the lower gave the observed wetting in 50 of 59 pairs, and wrongly said 'wets' in 9 and 'does not wet' in 0, while guessing that metals alone are wetted gets 50. No nitride, silica or passivated face was among these. A search of twice the effort from another seed, on 25 random pairs of this sort, ended over 0.1 eV lower for 8 of 129 structures and as much higher for 1 (by at most 1.2 eV, or 11% of that one's binding against free atoms). It found 6 forms that the first hadn't, and missed 3. With a denser mesh (and a metal one layer thicker) or a wider sheet, the binding per atom of 12 clusters of four against free atoms moved by at most 0.09 eV (2%). Heaped less flat moved by at most 0.11 eV (10% of its mean size), but for one case whose new search missed the lowest heap, by 2.0 eV.", "doubts": ["Bulk Pd is magnetic in r²SCAN+rVV10, which the real metal isn't."], "energies_eV": {"binding per atom, against lone adatoms": {"r²SCAN+rVV10": 0.08, "PBEsol": -0.09, "rev-vdW-DF2": 0.03}, "binding of the last atom, against a lone adatom": {"r²SCAN+rVV10": 0.14, "PBEsol": -0.16, "rev-vdW-DF2": 0.04}, "energy per atom over the bulk metal": {"r²SCAN+rVV10": 0.03, "PBEsol": 0.01, "rev-vdW-DF2": -0.05}, "binding per atom, against free atoms": {"r²SCAN+rVV10": 4.41, "PBEsol": 4.43, "rev-vdW-DF2": 4.08}}, "agreement_on_the_sign": {"binding per atom, against lone adatoms": "the methods disagree"}, "forms_not_found": {"heaped": "Of the heaped structures that r²SCAN+rVV10 followed, 2 became flat."}, "structures_in_r²SCAN+rVV10": {"surface_cell_ang": [[13.16, 0.0], [-6.58, 11.4]], "flat": {"shape": "planar", "raised_atoms": 0, "distances_between_neighbours_ang": [2.62, 2.72], "each_atom's_nearest_in_the_slab_ang": ["N 2.15, Si 2.29", "N 2.02, Si 2.29", "N 2.04, Si 2.28"], "heights_over_the_clean_slab's_highest_atom_but_H_ang": [0.74, 1.14, 1.14], "largest_move_of_a_slab_atom_but_H_ang": 0.38, "bader_charge_e": -0.39, "atoms'_Hirshfeld_moments_muB": [0.0, 0.0, 0.0], "moment_of_the_cell_muB": 0.0, "highest_filled_and_lowest_empty_level_on_the_mesh_from_the_vacuum_eV": [-5.17, -4.03], "binding_within_the_cluster_lifted_off_and_frozen_eV": 3.0, "binding_of_that_frozen_cluster_to_the_slab_eV": 10.24, "distance_to_its_periodic_image_ang": 9.4, "atoms_from_its_middle_ang": ["Pd 1.12 0.29 -0.27", "Pd -0.14 -2.10 0.13", "Pd -0.98 1.81 0.14"], "nearest_slab_atoms_ang": ["N -1.38 -1.31 -1.25", "N 0.24 2.62 -1.28", "N 2.65 -0.86 -1.24", "Si -1.96 0.28 -1.25", "Si 1.65 -2.19 -1.30", "Si 1.89 2.20 -1.26", "Si -0.98 -2.16 -2.71", "Si -0.69 2.56 -2.73", "N 0.74 -2.35 -2.77", "N -1.66 1.11 -2.75", "N 2.52 1.52 -2.73", "Si 3.21 -0.08 -2.66", "N 0.25 -5.08 -1.20", "N -3.80 2.91 -1.21"]}}, "lone_adatom": {"binding_against_the_free_atom_eV": {"r²SCAN+rVV10": 4.34, "PBEsol": 4.52, "rev-vdW-DF2": 4.05}, "in_r²SCAN+rVV10": {"each_atom's_nearest_in_the_slab_ang": ["N 2.20, N 2.34, N 2.45, Si 2.46, Si 2.47"], "heights_over_the_clean_slab's_highest_atom_but_H_ang": [0.21], "largest_move_of_a_slab_atom_but_H_ang": 0.29, "bader_charge_e": 0.11, "atoms'_Hirshfeld_moments_muB": [0.0], "moment_of_the_cell_muB": 0.0, "highest_filled_and_lowest_empty_level_on_the_mesh_from_the_vacuum_eV": [-6.0, -3.95]}}, "free_atom's_unpaired_electrons": {"r²SCAN+rVV10": 0.0, "PBEsol": 0.0, "rev-vdW-DF2": 0.0, "HSE06+D3(BJ)": 0.0}, "bulk_metal_cohesive_energy_eV": {"r²SCAN+rVV10": 4.44, "PBEsol": 4.44, "rev-vdW-DF2": 4.02}, "clean_slab_in_r²SCAN+rVV10": {"band_edges_from_the_vacuum_on_a_3x3_mesh_through_Gamma_eV": [-6.19, -3.34]}, "other_runs": "Those of the lone adatom, the clean slab and the other references are in this pair's record of two atoms, and each smaller cluster's in its own.", "run_times": ["relaxations with a learned potential, and not DFT, 3 runs (126 atoms): 1 to 19 s each on one shared H100.", "search for a cluster's structures on the learned potential PET-MAD-S v1.6.0 (126 atoms): 978 s on 8 vCPUs (Intel Xeon).", "search for a cluster's structures on the learned potential PET-OMat-S v1.0.0 (126 atoms): 546 s on 8 vCPUs (Intel Xeon).", "r²SCAN+rVV10 points of a first look at a cluster, in the DFT code, 4 runs (126 atoms): 146 to 320 s each on 8 vCPUs (AMD EPYC 9755, Intel Xeon).", "r²SCAN+rVV10 points of a first look at a cluster (first steps chosen on PET-OMat-S v1.0.0, corrected to them), in the DFT code, 4 runs (126 atoms): 120 to 204 s each on 8 vCPUs (AMD EPYC, AMD EPYC 9755, Intel Xeon).", "r²SCAN+rVV10 points of a first look at a cluster (first steps chosen on PET-MAD-S v1.6.0, corrected to them), in the DFT code, 2 runs (126 atoms): 148 to 451 s each on 8 vCPUs (AMD EPYC 9755, Intel Xeon).", "r²SCAN+rVV10 points that relax a cluster (first steps chosen on PET-MAD-S v1.6.0, corrected to them), in the DFT code (126 atoms): 156 s on 8 vCPUs (Intel Xeon).", "r²SCAN+rVV10 points that relax a cluster, in the DFT code, 2 runs (126 atoms): 61 to 316 s each on 8 vCPUs (AMD EPYC).", "r²SCAN+rVV10 points that relax a cluster (first steps chosen on PET-OMat-S v1.0.0, corrected to them), in the DFT code, 3 runs (126 atoms): 175 to 392 s each on 8 vCPUs (AMD EPYC, Intel Xeon).", "r²SCAN+rVV10 points that relax a cluster, with the search for lower states (first steps chosen on PET-MAD-S v1.6.0, corrected to them), in the DFT code (126 atoms): 361 s on 16 vCPUs (AMD EPYC).", "r²SCAN+rVV10 points that relax a cluster, with the search for lower states (first steps chosen on PET-OMat-S v1.0.0, corrected to them), in the DFT code (126 atoms): 1,080 s on 16 vCPUs (Intel Xeon).", "PBEsol points that relax a cluster, with the search for lower states (first steps chosen on PET-MAD-S v1.6.0, corrected to them), in the DFT code (126 atoms): 187 s on 16 vCPUs (Intel Xeon).", "rev-vdW-DF2 points that relax a cluster, with the search for lower states (first steps chosen on PET-MAD-S v1.6.0, corrected to them), in the DFT code (126 atoms): 237 s on 16 vCPUs (AMD EPYC).", "r²SCAN+rVV10 single points of a cluster lifted off its slab, with the search for lower states, in the DFT code (3 atoms): 227 s on 8 vCPUs (Intel Xeon)."]}